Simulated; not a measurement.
{"material": "P4/mmm TiAl(110) on P2₁/c ZrO₂(111)", "family": "metals on semiconductors and insulators", "design": {"substrate": "ZrO2", "film": "TiAl", "fit": 1}, "method": "One abrupt interface between two stoichiometric slabs in vacuum, at 0 K, with the film strained to the substrate. Indices are on the axes of each space group's standard setting. Each crystal was relaxed beforehand in r²SCAN+rVV10 in VASP. The learned potential PET-MAD ranked its faces and endings, and with D3 chose the arrangement, and but for magnetic metals and some other magnets set the film's thinning and inner displacements and each slab's far face, which DFT holds as they are. r²SCAN+rVV10 in our DFT code (PAW, 480 eV, dipole correction) relaxed up to 6 Å on each side of the interface, and the same atoms of each slab alone, for up to three pairs of endings. The values are those of the pair with the highest work of separation less the cost of its two cuts, which is the potential's less what the bare slabs gain in DFT. Band edges are those of the unstrained bulk crystals in HSE06, plus any spin–orbit shift from r²SCAN in VASP, lined up by the atoms' potentials in each slab's middle, and followed to the interface along any field there.", "check_against_measurements": {"summary": "The barriers were compared with published measurements on 249 pairs, whatever face was measured and with a pair's two barriers related by its measured gap, and were 0.45 eV off for electrons and 0.53 for holes (root mean square), with the largest misses on wide gaps. Their differences between two substrates under one metal beat predicting none, though for electrons only narrowly without the gaps of over 5 eV, but those between two metals on one substrate didn't: they were 0.44 eV off against 0.38, though 70% of those measured at 0.2 eV or more had the right sign. The works were compared with those of 62 pairs, mostly from liquid drops on ceramics or glass and then raised by 28% (the median by which the solid metals' calculated surface energies exceed their liquids' measured surface tensions), and were 0.76 J/m² too high on average, most of all on nitrides, SiC and diamond, and their differences were worse than predicting none (1.04 against 0.54 J/m²). The dipole is unchecked. Where two metals' barriers were calculated to differ by 0.65 eV or more, the measured difference was typically a third of that, so a ranking of metals is the calculation's, and may not hold in real contacts. The 25 electron barriers that were calculated at 0.6 eV or less, with 1.5 eV or more for holes, were 0.5 eV too low on average. About a fifth of the library was added after this comparison: most of its magnets, ordered alloys and semimetals, every crystal of over 24 atoms, and those with Pr, Nd or a noble gas. Eleven electron barriers with those metals, seven of them Cr's, were then 0.77 eV off, or 0.43 without Cr on BN, which was 2.2 eV too low. Three more were stopped unfinished.", "properties": {"electron barrier": {"bar": "missed, with an error in a change of substrate of 0.63 eV, against a bar of 0.40 and 1.31 for predicting no change", "least_change_taken_as_resolved": "0.65 eV"}, "hole barrier": {"bar": "missed, with an error in a change of substrate of 0.80 eV, against a bar of 0.40 and 1.71 for predicting no change", "least_change_taken_as_resolved": "0.8 eV"}}, "failed": {"a barrier's change between two metals on one substrate": "an error of 0.44 eV, against a bar of 0.40 and 0.38 for predicting no change", "work of separation": "an error in a change of 1.04 J/m², against a bar of 0.45 and 0.54 for predicting no change"}}, "known_limit": "Against measurements of liquid metals on crystals with a gap, this method's works of separation did worse than predicting no change. They are those of ideal, clean faces, and can be many times the measured ones, above all on diamond, SiC and nitrides.", "warnings": ["Nothing tests how far the two crystals would react in time, or whether this interface could be grown. Other faces, endings or oxygen contents can give very different values."], "caution": "Some of these results are doubtful; see the notes after them.", "substrate": {"formula": "ZrO2", "space_group": "P2_1/c", "lattice_lengths_A": [5.141, 5.22, 5.318], "face": "(111)", "cells_in_the_ending": 1, "outer_planes_before_relaxing": "O₂, O₂ at 0.6 Å, Zr₃ at 1.1 Å, Zr at 1.4 Å", "on_the_relaxed_bare_face": "each element's outermost atom lies at a depth of 0.0 Å for O and 0.9 Å for Zr", "hse06_gap_eV": 5.2, "r2scan_rvv10_gap_without_spin_orbit_coupling_eV": 4.13, "spin_orbit_coupling_included": true, "bare_ionisation_energy_eV": 7.91, "bare_electron_affinity_eV": 2.71}, "film": {"formula": "TiAl", "space_group": "P4/mmm", "lattice_lengths_A": [2.806, 2.806, 4.061], "face": "(110)", "cells_in_the_ending": 1, "outer_planes_before_relaxing": "TiAl, TiAl at 2.0 Å", "on_the_relaxed_bare_face": "each element's outermost atom lies at a depth of 0.0 Å for Al and 0.0 Å for Ti", "note": "The lattice lengths are the unstrained crystal's, and the bare levels the strained film's.", "bare_work_function_eV": 4.17}, "fit": "6 cells of TiAl(110) on 2 of ZrO₂(111), with [1-10] along [10-1], in 99.2 Å² and 240 atoms; the film is strained by +2.6% and +0.0% in the plane and −1.3% along its normal", "values": {"electron_barrier_eV": 1.06, "hole_barrier_eV": 4.14, "work_of_separation_J_per_m2": 1.73, "shortest_distance_across_A": 1.9, "interface_dipole_eV": 0.4}, "standard_errors": {}, "definitions": {"electron_barrier_eV": "The substrate's conduction edge less the Fermi level.", "hole_barrier_eV": "The Fermi level less the substrate's valence edge.", "work_of_separation_J_per_m2": "The energy to part the interface into two relaxed slabs, with the film still strained.", "shortest_distance_across_A": "The shortest distance between an atom of the substrate and one of the film.", "interface_dipole_eV": "How far joining raises the film's levels against the substrate's, from where a common vacuum level puts them."}, "search": ["the learned potential PET-MAD, with D3's dispersion, relaxed 32 placings, and has a work of separation of 1.84 J/m² for this one", "ZrO₂ ends, before relaxing and in one cell of its face, in O₂, O₂ at 0.6 Å, Zr₃ at 1.1 Å, Zr at 1.4 Å", "TiAl ends, before relaxing and in one cell of its face, in TiAl, TiAl at 2.0 Å", "TiAl's (110) is (100) on the fcc-like axes that are often used for it"], "other_endings": [], "bonding": "shortest distance across 1.90 Å (Ti–O, the film's atom first); contacts within 1.17 times their covalent radii and 0.7 Å of both atoms' shortest: Ti–O 7.1 per nm² at 1.90–2.25 Å, Al–O 2.0 per nm² at 1.91–1.94 Å, Al–Zr 5.0 per nm² at 3.05–3.42 Å", "structure": {"cell_A": [[4.211, 6.769, 0.0], [-10.443, 6.769, 0.0], [0.0, 0.0, 44.8]], "symbols": "O O O O Zr Zr Zr Zr O O O O O O O O Zr Zr Zr Zr O O O O O O O O Zr Zr Zr Zr O O O O O O O O Zr Zr Zr Zr O O O O O O O O Zr Zr Zr Zr O O O O O O O O Zr Zr Zr Zr O O O O O O O O Zr Zr Zr Zr O O O O O O O O Zr Zr Zr Zr O O O O O O O O Zr Zr Zr Zr O O O O O O O O Zr Zr Zr Zr O O O O O O O O Zr Zr Zr Zr O O O O O O O O Zr Zr Zr Zr O O O O O O O O Zr Zr Zr Zr O O O O O O O O Zr Zr Zr Zr O O O O Ti Al Ti Al Ti Al Ti Al Ti Al Ti Al Ti Al Ti Al Ti Al Ti Al Ti Al Ti Al Ti Al Ti Al Ti Al Ti Al Ti Al Ti Al Ti Al Ti Al Ti Al Ti Al Ti Al Ti Al Ti Al Ti Al Ti Al Ti Al Ti Al Ti Al Ti Al Ti Al Ti Al Ti Al Ti Al Ti Al", "substrate_atoms": 168, "positions_from_the_learned_potential_A": [[-4.32, 8.19, 7.09], [-7.26, 8.88, 7.35], [-2.03, 6.33, 7.41], [1.49, 5.47, 7.6], [3.32, 6.47, 8.04], [-7.61, 6.9, 8.1], [-5.36, 9.42, 8.29], [1.76, 3.42, 8.36], [-6.76, 11.07, 8.7], [-0.31, 3.42, 8.74], [-5.66, 7.64, 9.22], [-8.63, 8.32, 9.36], [-0.54, 5.91, 9.88], [3.84, 6.56, 10.09], [1.68, 4.11, 10.31], [-5.33, 9.89, 10.5], [-0.35, 4.11, 10.82], [-6.85, 11.35, 10.94], [-8.92, 7.32, 11.11], [-5.02, 7.77, 11.22], [-0.0, 2.0, 11.55], [-7.02, 7.74, 11.74], [-1.9, 5.33, 11.95], [2.57, 6.01, 12.21], [-7.33, 10.33, 12.67], [0.25, 4.26, 12.93], [-5.08, 8.65, 13.16], [-8.98, 7.6, 13.34], [-7.07, 8.57, 13.71], [-0.05, 2.28, 13.79], [2.12, 5.0, 13.94], [-1.3, 5.48, 14.02], [0.6, 6.45, 14.39], [-6.41, 12.17, 14.57], [1.82, 3.02, 14.8], [-1.04, 3.73, 15.06], [-0.5, 1.24, 15.51], [-6.47, 8.72, 15.77], [-1.36, 6.34, 16.0], [2.07, 5.28, 16.18], [-6.47, 13.03, 16.55], [0.55, 6.74, 16.63], [-4.6, 9.45, 16.78], [-8.03, 9.93, 16.86], [-6.12, 10.91, 17.23], [0.43, 3.08, 17.41], [-4.91, 7.48, 17.64], [-7.77, 8.18, 17.9], [0.11, 5.7, 18.35], [-2.76, 6.4, 18.61], [2.35, 4.03, 18.84], [-4.66, 9.74, 19.02], [0.37, 3.95, 19.39], [-6.17, 11.2, 19.47], [-8.21, 7.14, 19.62], [-4.31, 7.62, 19.7], [0.72, 1.83, 20.07], [-6.3, 7.54, 20.25], [-1.19, 5.16, 20.48], [3.28, 5.87, 20.74], [-6.62, 10.16, 21.21], [0.95, 4.1, 21.48], [-4.35, 8.4, 21.72], [-8.28, 7.41, 21.87], [-6.37, 8.39, 22.17], [0.64, 2.11, 22.31], [2.8, 4.84, 22.44], [-0.59, 5.32, 22.57], [1.32, 6.31, 22.96], [-5.74, 11.96, 23.1], [-7.93, 9.61, 23.28], [-0.29, 3.56, 23.64], [0.24, 1.07, 24.04], [-5.84, 8.46, 24.24], [-0.61, 6.14, 24.65], [2.71, 5.04, 24.75], [-2.66, 6.16, 25.15], [1.25, 6.64, 25.2], [-0.74, 2.53, 25.37], [-7.3, 9.69, 25.22], [-5.51, 10.61, 25.82], [1.29, 2.77, 25.99], [-4.35, 7.37, 26.03], [-6.91, 7.89, 26.56], [-1.21, 1.42, 7.09], [0.07, 8.88, 7.35], [-9.36, 6.33, 7.41], [-5.83, 5.47, 7.6], [-4.01, 6.47, 8.04], [-0.28, 6.9, 8.1], [-2.24, 2.65, 8.29], [-1.36, 10.19, 8.36], [-3.65, 4.3, 8.7], [-3.43, 10.19, 8.74], [1.67, 7.64, 9.22], [-1.3, 8.32, 9.36], [-7.87, 5.91, 9.88], [-3.48, 6.56, 10.09], [-5.65, 4.11, 10.31], [-2.21, 3.12, 10.5], [-3.47, 10.88, 10.82], [-3.73, 4.58, 10.94], [-1.59, 7.32, 11.11], [2.31, 7.77, 11.22], [-3.12, 8.77, 11.55], [0.31, 7.74, 11.74], [-5.02, 12.1, 11.95], [-4.76, 6.01, 12.21], [-4.21, 3.56, 12.67], [-2.87, 11.03, 12.93], [-1.97, 1.88, 13.16], [-1.65, 7.6, 13.34], [0.25, 8.57, 13.71], [-3.17, 9.05, 13.79], [-5.21, 5.0, 13.94], [-4.42, 12.25, 14.02], [-6.72, 6.45, 14.39], [-3.29, 5.4, 14.57], [-1.3, 9.79, 14.8], [-4.16, 10.49, 15.06], [-3.61, 8.01, 15.51], [0.85, 8.72, 15.77], [-8.69, 6.34, 16.0], [-5.26, 5.28, 16.18], [-3.35, 6.26, 16.55], [-6.78, 6.74, 16.63], [-1.49, 2.68, 16.78], [-0.7, 9.93, 16.86], [-3.0, 4.14, 17.23], [-2.69, 9.85, 17.41], [2.42, 7.48, 17.64], [-0.44, 8.18, 17.9], [-7.22, 5.7, 18.35], [-5.87, 13.17, 18.61], [-4.97, 4.03, 18.84], [-1.54, 2.97, 19.02], [-2.75, 10.72, 19.39], [-3.06, 4.43, 19.47], [-0.88, 7.14, 19.62], [-1.19, 0.85, 19.7], [-2.4, 8.6, 20.07], [1.03, 7.54, 20.25], [-4.3, 11.93, 20.48], [-4.05, 5.87, 20.74], [-3.5, 3.39, 21.23], [-2.15, 10.84, 21.47], [-1.26, 1.72, 21.71], [-0.93, 7.44, 21.91], [0.97, 8.41, 22.25], [-2.45, 8.9, 22.28], [-4.46, 4.85, 22.44], [-7.94, 5.28, 22.5], [-6.06, 6.24, 22.88], [-2.56, 5.28, 23.12], [-0.58, 9.67, 23.38], [-3.59, 10.27, 23.49], [-2.74, 7.95, 24.13], [-2.59, 1.83, 24.34], [-8.01, 6.09, 24.55], [-4.52, 5.2, 24.66], [-5.79, 12.82, 25.04], [-6.1, 6.51, 25.06], [-3.88, 9.28, 25.26], [-4.14, 3.21, 25.38], [-2.22, 4.11, 25.79], [-2.2, 10.32, 25.89], [3.24, 7.24, 26.12], [0.19, 8.2, 26.34], [-6.2, 5.76, 37.69], [-3.41, 6.33, 37.71], [-3.04, 10.84, 35.76], [-4.46, 4.64, 35.79], [-6.2, 5.76, 33.82], [-1.3, 9.71, 33.82], [-3.06, 10.83, 31.85], [-4.5, 4.66, 31.89], [-6.23, 5.79, 29.9], [-1.32, 9.69, 29.93], [-2.58, 10.82, 27.69], [-4.31, 4.62, 28.17], [-2.72, 3.5, 37.69], [0.07, 4.07, 37.71], [0.44, 8.58, 35.76], [-0.98, 2.38, 35.79], [-2.72, 3.5, 33.82], [2.18, 7.46, 33.82], [0.41, 8.58, 31.93], [-0.96, 2.36, 31.9], [-2.73, 3.55, 30.12], [2.16, 7.4, 30.05], [0.47, 8.53, 28.16], [-1.06, 2.41, 28.39], [0.76, 1.25, 37.69], [-6.89, 8.58, 37.71], [3.92, 6.33, 35.76], [-7.94, 6.89, 35.79], [0.77, 1.25, 33.82], [-4.78, 11.97, 33.82], [-6.49, 13.06, 31.89], [-7.92, 6.89, 31.86], [-9.6, 8.01, 29.95], [-4.75, 12.01, 29.84], [3.7, 6.59, 27.94], [-8.01, 6.85, 27.78], [-4.1, 9.15, 37.69], [-1.3, 9.71, 37.71], [-5.15, 7.46, 35.76], [-2.35, 8.02, 35.79], [-4.09, 9.15, 33.82], [-3.4, 6.33, 33.82], [-5.17, 7.5, 31.85], [-2.4, 8.04, 31.86], [-4.1, 9.18, 29.69], [-3.41, 6.34, 29.94], [-5.17, 7.36, 27.84], [-2.28, 7.69, 28.0], [-0.62, 6.89, 37.69], [2.18, 7.46, 37.71], [-1.66, 5.2, 35.76], [1.13, 5.76, 35.79], [-0.61, 6.89, 33.82], [0.08, 4.07, 33.82], [-1.68, 5.22, 31.96], [1.15, 5.74, 31.9], [-0.65, 6.85, 30.04], [0.06, 4.1, 30.05], [-1.64, 4.92, 27.8], [1.03, 5.74, 28.17], [2.86, 4.63, 37.69], [-4.78, 11.97, 37.71], [1.82, 2.94, 35.76], [-5.83, 10.28, 35.79], [2.87, 4.63, 33.82], [-6.89, 8.58, 33.82], [-8.56, 9.69, 31.88], [-5.81, 10.27, 31.81], [-7.52, 11.35, 29.86], [-6.89, 8.61, 29.77], [1.42, 3.09, 27.87], [-5.64, 10.69, 27.73]], "relaxed_positions_A": [[-4.32, 8.19, 7.09], [-7.26, 8.88, 7.35], [-2.03, 6.33, 7.41], [1.49, 5.47, 7.6], [3.32, 6.47, 8.04], [-7.61, 6.9, 8.1], [-5.36, 9.42, 8.29], [1.76, 3.42, 8.36], [-6.76, 11.07, 8.7], [-0.31, 3.42, 8.74], [-5.66, 7.64, 9.22], [-8.63, 8.32, 9.36], [-0.54, 5.91, 9.88], [3.84, 6.56, 10.09], [1.68, 4.11, 10.31], [-5.33, 9.89, 10.5], [-0.35, 4.11, 10.82], [-6.85, 11.35, 10.94], [-8.92, 7.32, 11.11], [-5.02, 7.77, 11.22], [-0.0, 2.0, 11.55], [-7.02, 7.74, 11.74], [-1.9, 5.33, 11.95], [2.57, 6.01, 12.21], [-7.33, 10.33, 12.67], [0.25, 4.26, 12.93], [-5.08, 8.65, 13.16], [-8.98, 7.6, 13.34], [-7.07, 8.57, 13.71], [-0.05, 2.28, 13.79], [2.12, 5.0, 13.94], [-1.3, 5.48, 14.02], [0.6, 6.45, 14.39], [-6.41, 12.17, 14.57], [1.82, 3.02, 14.8], [-1.04, 3.73, 15.06], [-0.5, 1.24, 15.51], [-6.47, 8.72, 15.77], [-1.36, 6.34, 16.0], [2.07, 5.28, 16.18], [-6.47, 13.03, 16.55], [0.55, 6.74, 16.63], [-4.6, 9.45, 16.78], [-8.03, 9.93, 16.86], [-6.12, 10.91, 17.23], [0.43, 3.08, 17.41], [-4.91, 7.48, 17.64], [-7.77, 8.18, 17.9], [0.11, 5.7, 18.35], [-2.76, 6.4, 18.61], [2.35, 4.03, 18.84], [-4.66, 9.74, 19.02], [0.37, 3.95, 19.39], [-6.17, 11.2, 19.47], [-8.21, 7.14, 19.62], [-4.31, 7.62, 19.7], [0.72, 1.83, 20.07], [-6.3, 7.54, 20.25], [-1.19, 5.16, 20.48], [3.28, 5.87, 20.74], [-6.59, 10.14, 21.2], [0.94, 4.1, 21.45], [-4.33, 8.34, 21.77], [-8.27, 7.42, 21.85], [-6.37, 8.37, 22.23], [0.63, 2.13, 22.32], [2.79, 4.82, 22.44], [-0.6, 5.36, 22.58], [1.3, 6.29, 22.88], [-5.74, 11.99, 23.09], [-7.98, 9.62, 23.27], [-0.35, 3.63, 23.62], [0.27, 1.12, 24.04], [-5.83, 8.68, 24.21], [-0.6, 6.31, 24.58], [2.7, 5.08, 24.69], [-2.69, 6.14, 25.15], [1.29, 6.72, 25.11], [-0.84, 2.59, 25.37], [-7.39, 9.69, 25.25], [-5.65, 10.67, 25.95], [1.18, 2.81, 25.99], [-4.43, 7.27, 25.82], [-6.93, 7.87, 26.51], [-1.21, 1.42, 7.09], [0.07, 8.88, 7.35], [-9.36, 6.33, 7.41], [-5.83, 5.47, 7.6], [-4.01, 6.47, 8.04], [-0.28, 6.9, 8.1], [-2.24, 2.65, 8.29], [-1.36, 10.19, 8.36], [-3.65, 4.3, 8.7], [-3.43, 10.19, 8.74], [1.67, 7.64, 9.22], [-1.3, 8.32, 9.36], [-7.87, 5.91, 9.88], [-3.48, 6.56, 10.09], [-5.65, 4.11, 10.31], [-2.21, 3.12, 10.5], [-3.47, 10.88, 10.82], [-3.73, 4.58, 10.94], [-1.59, 7.32, 11.11], [2.31, 7.77, 11.22], [-3.12, 8.77, 11.55], [0.31, 7.74, 11.74], [-5.02, 12.1, 11.95], [-4.76, 6.01, 12.21], [-4.21, 3.56, 12.67], [-2.87, 11.03, 12.93], [-1.97, 1.88, 13.16], [-1.65, 7.6, 13.34], [0.25, 8.57, 13.71], [-3.17, 9.05, 13.79], [-5.21, 5.0, 13.94], [-4.42, 12.25, 14.02], [-6.72, 6.45, 14.39], [-3.29, 5.4, 14.57], [-1.3, 9.79, 14.8], [-4.16, 10.49, 15.06], [-3.61, 8.01, 15.51], [0.85, 8.72, 15.77], [-8.69, 6.34, 16.0], [-5.26, 5.28, 16.18], [-3.35, 6.26, 16.55], [-6.78, 6.74, 16.63], [-1.49, 2.68, 16.78], [-0.7, 9.93, 16.86], [-3.0, 4.14, 17.23], [-2.69, 9.85, 17.41], [2.42, 7.48, 17.64], [-0.44, 8.18, 17.9], [-7.22, 5.7, 18.35], [-5.87, 13.17, 18.61], [-4.97, 4.03, 18.84], [-1.54, 2.97, 19.02], [-2.75, 10.72, 19.39], [-3.06, 4.43, 19.47], [-0.88, 7.14, 19.62], [-1.19, 0.85, 19.7], [-2.4, 8.6, 20.07], [1.03, 7.54, 20.25], [-4.3, 11.93, 20.48], [-4.05, 5.87, 20.74], [-3.42, 3.44, 21.23], [-2.15, 10.83, 21.44], [-1.25, 1.73, 21.64], [-0.94, 7.45, 21.86], [1.0, 8.41, 22.23], [-2.44, 8.91, 22.29], [-4.46, 4.84, 22.48], [-7.94, 5.3, 22.52], [-6.02, 6.2, 22.98], [-2.63, 5.54, 23.13], [-0.57, 9.63, 23.26], [-3.6, 10.28, 23.47], [-2.42, 8.26, 24.46], [-2.4, 1.72, 24.14], [-8.05, 6.19, 24.49], [-4.52, 4.9, 24.75], [-5.81, 12.88, 25.01], [-6.22, 6.13, 25.35], [-4.11, 9.29, 25.25], [-5.1, 2.92, 25.36], [-1.88, 4.42, 25.93], [-2.64, 10.82, 25.81], [3.24, 7.24, 26.13], [0.47, 8.45, 26.18], [-6.29, 5.83, 37.74], [-3.49, 6.4, 37.75], [-3.12, 10.91, 35.8], [-4.54, 4.7, 35.84], [-6.28, 5.83, 33.86], [-1.38, 9.78, 33.87], [-3.15, 10.91, 31.89], [-4.58, 4.73, 31.92], [-6.27, 5.86, 29.86], [-1.4, 9.77, 29.95], [-2.87, 10.87, 27.81], [-4.45, 4.63, 28.07], [-2.81, 3.57, 37.74], [-0.01, 4.14, 37.75], [0.36, 8.65, 35.8], [-1.06, 2.45, 35.84], [-2.8, 3.57, 33.86], [2.1, 7.52, 33.87], [0.33, 8.65, 31.95], [-1.05, 2.44, 31.91], [-2.85, 3.63, 30.09], [2.06, 7.48, 30.03], [0.36, 8.61, 28.08], [-1.13, 2.47, 28.4], [0.67, 1.32, 37.74], [-6.97, 8.65, 37.75], [3.84, 6.4, 35.8], [-8.02, 6.96, 35.84], [0.68, 1.32, 33.86], [-4.86, 12.04, 33.87], [-6.57, 13.12, 31.91], [-7.99, 6.95, 31.88], [-9.67, 8.06, 29.96], [-4.83, 12.05, 29.82], [3.7, 6.65, 27.98], [-8.03, 6.97, 27.83], [-4.18, 9.21, 37.74], [-1.39, 9.78, 37.75], [-5.23, 7.52, 35.8], [-2.44, 8.09, 35.84], [-4.18, 9.21, 33.86], [-3.49, 6.4, 33.87], [-5.25, 7.56, 31.89], [-2.47, 8.11, 31.9], [-4.19, 9.2, 29.78], [-3.48, 6.4, 29.88], [-5.14, 7.4, 27.79], [-2.33, 7.99, 27.97], [-0.7, 6.96, 37.74], [2.09, 7.52, 37.75], [-1.75, 5.27, 35.8], [1.04, 5.83, 35.84], [-0.69, 6.96, 33.86], [-0.01, 4.14, 33.87], [-1.77, 5.29, 31.96], [1.06, 5.81, 31.93], [-0.76, 6.96, 30.04], [-0.02, 4.18, 30.04], [-1.67, 5.01, 27.82], [0.98, 5.83, 28.15], [2.78, 4.7, 37.74], [-4.87, 12.04, 37.75], [1.73, 3.01, 35.8], [-5.92, 10.34, 35.84], [2.79, 4.7, 33.86], [-6.97, 8.65, 33.87], [-8.64, 9.75, 31.9], [-5.89, 10.33, 31.84], [-7.6, 11.43, 29.89], [-6.94, 8.66, 29.78], [1.39, 3.1, 27.91], [-5.86, 10.56, 27.85]], "largest_force_eV_per_A": 0.063}, "notes_on_the_results": {"warnings": ["The joined cell has rearranged, moving an atom of O in ZrO₂ by 1.3 Å, and another search could end elsewhere."]}, "run_times": ["structure search with the learned potential PET-MAD and D3 (240 atoms): 739 s on 16 vCPUs (AMD EPYC).", "r²SCAN+rVV10 potentials and edges of a bulk crystal in our DFT code (12 atoms): 6 s on 16 vCPUs (AMD EPYC).", "HSE06 band edges of a bulk crystal in our DFT code (12 atoms): 7 s on 16 vCPUs (AMD EPYC).", "r²SCAN+rVV10 relaxation of a slab in our DFT code, 3 runs (72 to 240 atoms): 72 to 2,212 s each on 16 vCPUs (AMD EPYC, Intel Xeon).", "r²SCAN+rVV10 single point of a slab in our DFT code (240 atoms): 250 s on 60 vCPUs (AMD EPYC).", "r²SCAN+rVV10 single point of a slab in our DFT code, 2 runs (72 to 168 atoms): 68 to 417 s each on 16 vCPUs (Intel Xeon)."]}